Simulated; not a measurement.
{"property": "nucleation of a metal on a surface: a small cluster, flat against heaped", "metal": "Zn", "atoms": 5, "substrate": "θ-TaN(0001), with a full layer of NH in the places of the next N", "series": ["Zn clusters on θ-TaN(0001), with a full layer of NH in the places of the next N, by the number of atoms", "Clusters of 5 atoms on θ-TaN(0001), with a full layer of NH in the places of the next N, by the metal", "Clusters of 5 Zn atoms, by the substrate"], "slab": "The slab was cut from the bulk crystal, with 7 atomic layers, and Ta outermost on both sides before its top was covered. The lowest 3 are held at the bulk's places. Its cell has 108 atoms. θ-TaN has the structure of WC, and isn't the usual hexagonal phase, ε. Barrier films are mostly cubic or amorphous. The full, ordered layer is an idealised ending.", "method": "Plane-wave PAW DFT, with a dipole correction, a 3×3 k-mesh and 0.15 eV of Gaussian smearing, from which the energies are extrapolated to none. PBEsol (cutoff 510 eV) chose the structures. r²SCAN+rVV10 (510 eV) and RPBE (510 eV) relaxed those again wherever they give a value, with no wider search. All are on r²SCAN+rVV10's lattice. In the DFT code each final energy had a search for lower electronic states with collinear spins, which doesn't try every magnetic order. There is no spin–orbit, zero-point or thermal term, and no vibrations were calculated. The free atom is in each method's lowest state, which needn't be the real atom's.", "search": "The learned potentials PET-MAD-S v1.6.0 and PET-OMat-S v1.0.0 (with D3) and a third one relaxed 490 random, grown and altered starts, and any that split or came within 4.3 Å of its periodic image was dropped. PBEsol at 450 eV on a 2×2 k-mesh shifted off Γ began to relax 18 of their low structures, and went on with 9, of which 3 had the full settings. A potential also chose some of the relaxations' steps, but every structure here ends on DFT's own forces (at most 0.06 eV/Å, or 0.08 in the other relaxed methods).", "definitions": "A cluster is heaped if an atom sits on top of others, or stands over 1.2 Å above one and clearly further from the slab, so an upright one counts. Any other is called flat, and can be tilted, puckered or even three-dimensional. Either may be a saddle. One under which a bond of the slab has parted counts apart, as reacted. Reactions, alloying and defects weren't searched for. But for their difference, the energies are of the lower of flat and heaped, and a positive binding is a gain.", "known_errors": "This method missed our own marks against measurements. In r²SCAN+rVV10, dimers' binding on metals had a median error of 47% (0.09 eV; always guessing the measured median gives 34%), too strong in 6 of 14, with the right sign in 10 of 11 changes over 0.1 eV. Lone atoms' binding, nearly all on metals, had a median error of 26% (0.53 eV; always guessing the measured median gives 15%), too strong in 21 of 26, with the right sign in 48 of 62 changes over 0.1 eV. Whether the flat cluster of six is the lower gave the observed wetting in 50 of 59 pairs, and wrongly said 'wets' in 9 and 'does not wet' in 0, while guessing that metals alone are wetted gets 50. No nitride, silica or passivated face was among these. A search of twice the effort from another seed, on 25 random pairs of this sort, ended over 0.1 eV lower for 8 of 129 structures and as much higher for 1 (by at most 1.2 eV, or 11% of that one's binding against free atoms). It found 6 forms that the first hadn't, and missed 3. With a denser mesh (and a metal one layer thicker) or a wider sheet, the binding per atom of 12 clusters of four against free atoms moved by at most 0.09 eV (2%). Heaped less flat moved by at most 0.11 eV (10% of its mean size), but for one case whose new search missed the lowest heap, by 2.0 eV.", "doubts": ["Some of these results are doubtful; see the notes after them."], "energies_eV": {"heaped less flat, for the whole cluster (positive if flat is lower)": {"PBEsol": -0.88, "r²SCAN+rVV10": -0.98, "RPBE": 0.13}, "binding per atom, against lone adatoms": {"PBEsol": 0.45, "r²SCAN+rVV10": 0.46, "RPBE": 0.06}, "binding of the last atom, against a lone adatom": {"PBEsol": 0.7, "r²SCAN+rVV10": 0.63, "RPBE": -0.17}, "energy per atom over the bulk metal": {"PBEsol": 1.0, "r²SCAN+rVV10": 1.02, "RPBE": 0.68}, "binding per atom, against free atoms": {"PBEsol": 0.58, "r²SCAN+rVV10": 0.67, "RPBE": 0.06}, "binding against two clusters, of 3 and 2 atoms": {"PBEsol": 1.46, "r²SCAN+rVV10": 1.55}}, "agreement_on_the_sign": {"heaped less flat, for the whole cluster (positive if flat is lower)": "the methods disagree", "binding per atom, against lone adatoms": "all 3 methods agree"}, "structures_in_PBEsol": {"surface_cell_ang": [[10.15, 0.0], [-5.07, 8.79]], "flat": {"shape": "planar", "raised_atoms": 0, "distances_between_neighbours_ang": [2.65, 2.66, 2.68, 2.68, 2.81, 2.83, 2.9], "each_atom's_nearest_in_the_slab_ang": ["H 2.52, H 2.55, H 2.63", "H 2.50, H 2.56, H 2.62", "H 2.47, H 2.57, H 2.75", "H 2.50, H 2.53, H 2.54", "H 2.48, H 2.55, H 2.75"], "heights_over_the_clean_slab's_highest_atom_but_H_ang": [2.96, 2.96, 2.96, 2.86, 2.96], "largest_move_of_a_slab_atom_but_H_ang": 0.01, "bader_charge_e": 0.08, "atoms'_Hirshfeld_moments_muB": [0.0, 0.0, 0.0, 0.0, 0.0], "moment_of_the_cell_muB": 0.0, "work_function_eV": 3.76, "binding_within_the_cluster_lifted_off_and_frozen_eV": 1.22, "binding_of_that_frozen_cluster_to_the_slab_eV": 0.8, "distance_to_its_periodic_image_ang": 5.4, "atoms_from_its_middle_ang": ["Zn 1.98 0.50 0.02", "Zn -0.53 1.95 0.02", "Zn 1.84 -2.15 0.02", "Zn -0.50 -0.85 -0.08", "Zn -2.78 0.55 0.02"], "nearest_slab_atoms_ang": ["H 0.32 -2.41 -1.91", "H -2.25 -0.92 -1.91", "H 0.36 0.63 -1.90", "H -2.21 2.11 -1.91", "H 2.93 -0.86 -1.91", "H 0.32 3.52 -1.91", "H 2.89 2.04 -1.91", "H -4.74 0.58 -1.91", "H 2.87 -3.82 -1.91", "N 0.34 0.59 -2.94", "N -2.20 -0.89 -2.94", "N 0.33 -2.35 -2.94", "N -2.20 2.06 -2.94", "N 2.88 -0.88 -2.94"]}, "heaped": {"shape": "three-dimensional", "raised_atoms": 4, "distances_between_neighbours_ang": [2.56, 2.56, 2.56, 2.61, 2.61, 2.61, 2.73, 2.73, 2.73], "each_atom's_nearest_in_the_slab_ang": ["H 2.86, H 3.11, H 3.12", "H 2.88, H 3.12, H 3.12", "N 2.02, N 2.02, N 2.02", "H 2.88, H 3.10, H 3.13", "H 4.93"], "heights_over_the_clean_slab's_highest_atom_but_H_ang": [3.25, 3.26, 1.18, 3.26, 5.28], "largest_move_of_a_slab_atom_but_H_ang": 0.1, "bader_charge_e": 0.74, "atoms'_Hirshfeld_moments_muB": [0.0, 0.0, 0.0, 0.0, 0.0], "moment_of_the_cell_muB": 0.0, "work_function_eV": 3.03, "binding_within_the_cluster_lifted_off_and_frozen_eV": 1.51, "binding_of_that_frozen_cluster_to_the_slab_eV": 1.39, "distance_to_its_periodic_image_ang": 7.9, "atoms_from_its_middle_ang": ["Zn 0.80 -1.36 0.01", "Zn 0.78 1.37 0.02", "Zn 0.00 0.01 -2.07", "Zn -1.58 -0.01 0.02", "Zn 0.00 -0.01 2.03"], "nearest_slab_atoms_ang": ["N -0.86 1.48 -3.15", "N -0.86 -1.47 -3.15", "N 1.70 0.01 -3.15", "H -1.17 -2.00 -2.33", "H -1.17 2.02 -2.33", "H 2.32 0.01 -2.33", "H 1.70 -2.94 -2.21", "H 1.70 2.96 -2.21", "H -3.41 0.01 -2.21", "Ta -1.72 0.01 -4.46", "Ta 0.85 -1.47 -4.46", "Ta 0.85 1.49 -4.46"]}}, "lone_adatom": {"binding_against_the_free_atom_eV": {"PBEsol": 0.13, "r²SCAN+rVV10": 0.2, "RPBE": 0.0}, "in_PBEsol": {"each_atom's_nearest_in_the_slab_ang": ["H 2.53, H 2.56, H 2.56"], "heights_over_the_clean_slab's_highest_atom_but_H_ang": [2.91], "largest_move_of_a_slab_atom_but_H_ang": 0.01, "bader_charge_e": 0.02, "atoms'_Hirshfeld_moments_muB": [0.0], "moment_of_the_cell_muB": 0.0, "work_function_eV": 3.15}}, "free_atom's_unpaired_electrons": {"PBEsol": 0.0, "r²SCAN+rVV10": 0.0, "RPBE": 0.0}, "bulk_metal_cohesive_energy_eV": {"PBEsol": 1.58, "r²SCAN+rVV10": 1.69, "RPBE": 0.74}, "clean_slab_in_PBEsol": {"work_function_eV": 2.85}, "other_runs": "Those of the lone adatom, the clean slab and the other references are in this pair's record of two atoms, and each smaller cluster's in its own.", "notes_on_the_results": {"doubts": ["The lowest clusters of 2 and 3 lie at another depth than this size's, by over 1.5 Å. So a binding that counts from such a one includes a change of place, and can be large and of either sign.", "The lone adatom is only metastable. A separate search found one that stretches or opens a bond of the surface, and is more strongly bound by 0.60 eV in r²SCAN+rVV10 (75% of its binding).", "With 4 and 5 Zn a learned potential gave a lower structure that came too near its periodic image, such as an endless chain, so a larger cell may hold a lower and longer shape.", "The program questioned the state or energy of the flat cluster of 4 in r²SCAN+rVV10 (unconfirmed_state), the heaped cluster of 4 in r²SCAN+rVV10 (lower_energy_magnetic_state), the flat cluster in r²SCAN+rVV10 (lower_energy_magnetic_state), the heaped cluster in r²SCAN+rVV10 (lower_energy_magnetic_state) and the clean slab in r²SCAN+rVV10 (lower_energy_magnetic_state).", "The clean slab is magnetic in r²SCAN+rVV10, which may be an artefact, and the energies there include whatever of that magnetism the metal quenches."]}, "run_times": ["relaxations with a learned potential, and not DFT, 5 runs (113 atoms): 1 to 18 s each on one shared H100.", "search for a cluster's structures on the learned potential PET-MAD-S v1.6.0 (113 atoms): 409 s on 8 vCPUs (Intel Xeon).", "search for a cluster's structures on the learned potential PET-OMat-S v1.0.0 (113 atoms): 429 s on 8 vCPUs (Intel Xeon).", "PBEsol points of a first look at a cluster, in the DFT code, 5 runs (113 atoms): 11 to 13 s each on one H100.", "PBEsol points of a first look at a cluster (first steps chosen on PET-MAD-S v1.6.0, corrected to them), in the DFT code, 6 runs (113 atoms): 20 to 57 s each on one H100.", "PBEsol points of a first look at a cluster (first steps chosen on PET-OMat-S v1.0.0, corrected to them), in the DFT code, 7 runs (113 atoms): 17 to 19 s each on one H100.", "PBEsol points that relax a cluster (first steps chosen on PET-OMat-S v1.0.0, corrected to them), in the DFT code, 5 runs (113 atoms): 16 to 28 s each on one H100.", "PBEsol points that relax a cluster (first steps chosen on PET-MAD-S v1.6.0, corrected to them), in the DFT code (113 atoms): 19 s on one H100.", "PBEsol points that relax a cluster, in the DFT code (113 atoms): 33 s on one H100.", "PBEsol points that relax a cluster, with the search for lower states (first steps chosen on PET-OMat-S v1.0.0, corrected to them), in the DFT code, 2 runs (113 atoms): 42 to 58 s each on one H100.", "PBEsol points that relax a cluster, with the search for lower states, in the DFT code (113 atoms): 43 s on one H100.", "r²SCAN+rVV10 points that relax a cluster, with the search for lower states (first steps chosen on PET-OMat-S v1.0.0, corrected to them), in the DFT code (113 atoms): 195 s on one H100.", "RPBE points that relax a cluster, with the search for lower states (first steps chosen on PET-OMat-S v1.0.0, corrected to them), in the DFT code (113 atoms): 178 s on one H100.", "PBEsol single points of a cluster lifted off its slab, with the search for lower states, in the DFT code, 2 runs (5 atoms): 9 to 12 s each on one H100.", "r²SCAN+rVV10 points that relax a cluster, with the search for lower states, in the DFT code (113 atoms): 263 s on one H100.", "RPBE points that relax a cluster, with the search for lower states, in the DFT code (113 atoms): 102 s on one H100."]}